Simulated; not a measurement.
{"series": "Selective deposition: Ru(tmm)(CO)₃ [tricarbonyl(trimethylenemethane)ruthenium] on a layer of each inhibitor on Cu₂O(100) with 5.6 bridging OH per nm² (a model of copper's native oxide)", "what_changes": "the inhibitor", "about": "These values are gathered from the members' own records, and the series may have further members that aren't given here. A pair of members is compared in the methods that have both. The methods disagree on it if two put it in opposite orders, each by more than any stated margin, and it's otherwise too close to tell if one is within that margin. Signs are counted likewise. A percentage is null where the mean size is within the margin. Agreement between methods doesn't show that they're right.", "quantities": [{"quantity": "the whole precursor's adsorption energy on the full layer, in eV", "methods_and_checks": ["Plane-wave PAW DFT on slabs in the DFT code. Learned potentials proposed the structures, r²SCAN+rVV10 converged them, and any other method is a single point on those. Energies have no zero-point terms. Each member has the fastest of its searched reactions, by transition-state theory at 250 °C and 10 Pa, so the sort can change along the series. A product can fall back until its by-product leaves, or until a further step uses it up, which is assumed to take a second. An H atom that splits off an arriving molecule on a metal is assumed not to return. The layer is one packing in a small periodic cell, on an ideal slab, and a missing molecule repeats in every cell. A real layer has a range of gaps, and boundaries and dirt, and can spread aside to make room. A co-reactant can also change it, as by hydrolysing a silane's remaining ligands. So these numbers don't say whether a real film grows. No barrier in a layer has been checked against a measurement. Forty cases on layers were searched again, from another seed and with twice the effort. In r²SCAN+rVV10, 76 bound states moved by 0.06 eV on average (5% of the binding), and three were lower by 0.2 to 0.9 eV. 126 reactions' tops moved by 0.15 eV (13% of their mean distance from the gas's level): 12 were lower by 0.2 to 1.3 eV, and 14 higher by 0.2 to 1.0. So the fastest rate at 250 °C moved over a hundredfold on 17 of 75 faces. Both searches share their potentials and their rules for sites, and can miss the same path. These are calculated steps on ideal slabs, and no forecast of whether or where a film grows, even where the methods agree. A rule that we built on such steps called 22 of 50 published cases of selective deposition rightly (44%), where always saying “no selectivity” gets 25."], "members": [{"member": "AcOH [acetic acid]", "r²SCAN+rVV10": -0.47, "rev-vdW-DF2": -0.37, "optB88-vdW": -0.57, "HSE06-D3(BJ)": -0.44}, {"member": "BuPO₃H₂ [butylphosphonic acid]", "r²SCAN+rVV10": -0.37, "rev-vdW-DF2": -0.32, "optB88-vdW": -0.49, "HSE06-D3(BJ)": -0.38}, {"member": "Hacac [acetylacetone (enol)]", "r²SCAN+rVV10": -0.42, "rev-vdW-DF2": -0.35, "optB88-vdW": -0.56, "HSE06-D3(BJ)": -0.44}, {"member": "SiMe₂(NMe₂)₂ [bis(dimethylamino)dimethylsilane]", "r²SCAN+rVV10": -0.71, "rev-vdW-DF2": -0.5, "optB88-vdW": -0.76, "HSE06-D3(BJ)": -0.71}, {"member": "aniline", "r²SCAN+rVV10": -0.52, "rev-vdW-DF2": -0.43, "optB88-vdW": -0.65, "HSE06-D3(BJ)": -0.54}, {"member": "hexyne [3-hexyne]", "r²SCAN+rVV10": -0.53, "rev-vdW-DF2": -0.42, "optB88-vdW": -0.66, "HSE06-D3(BJ)": -0.49}]}, {"quantity": "the energy of the fastest reaction's top on the full layer, from the reactants, in eV", "methods_and_checks": ["Plane-wave PAW DFT on slabs in the DFT code. Learned potentials proposed the structures, r²SCAN+rVV10 converged them, and any other method is a single point on those. Energies have no zero-point terms. Each member has the fastest of its searched reactions, by transition-state theory at 250 °C and 10 Pa, so the sort can change along the series. A product can fall back until its by-product leaves, or until a further step uses it up, which is assumed to take a second. An H atom that splits off an arriving molecule on a metal is assumed not to return. The layer is one packing in a small periodic cell, on an ideal slab, and a missing molecule repeats in every cell. A real layer has a range of gaps, and boundaries and dirt, and can spread aside to make room. A co-reactant can also change it, as by hydrolysing a silane's remaining ligands. So these numbers don't say whether a real film grows. No barrier in a layer has been checked against a measurement. Forty cases on layers were searched again, from another seed and with twice the effort. In r²SCAN+rVV10, 76 bound states moved by 0.06 eV on average (5% of the binding), and three were lower by 0.2 to 0.9 eV. 126 reactions' tops moved by 0.15 eV (13% of their mean distance from the gas's level): 12 were lower by 0.2 to 1.3 eV, and 14 higher by 0.2 to 1.0. So the fastest rate at 250 °C moved over a hundredfold on 17 of 75 faces. Both searches share their potentials and their rules for sites, and can miss the same path. These are calculated steps on ideal slabs, and no forecast of whether or where a film grows, even where the methods agree. A rule that we built on such steps called 22 of 50 published cases of selective deposition rightly (44%), where always saying “no selectivity” gets 25."], "members": [{"member": "AcOH [acetic acid]", "note": "[C₂H₃O₂]* + Ru(tmm)(CO)₃ → [C₂H₃O₂]Ru(tmm)(CO)₂* + CO, where the inhibitor's group is in square brackets.", "r²SCAN+rVV10": 1.51, "rev-vdW-DF2": 1.58, "optB88-vdW": 1.26, "HSE06-D3(BJ)": 1.28}, {"member": "BuPO₃H₂ [butylphosphonic acid]", "note": "[C₄H₁₀O₃P]* + Ru(tmm)(CO)₃ → [C₄H₁₀O₃P]Ru(tmm)(CO)₂* + CO, where the inhibitor's group is in square brackets. Its top is a constrained structure, and no saddle. Somewhere on its path other bonds changed too, or an inhibitor was pushed up.", "rev-vdW-DF2": 6.79, "optB88-vdW": 6.44, "HSE06-D3(BJ)": 7.0}, {"member": "Hacac [acetylacetone (enol)]", "note": "[C₅H₇O₂]* + Ru(tmm)(CO)₃ → [C₅H₇O₂]Ru(tmm)(CO)₂* + CO, where the inhibitor's group is in square brackets.", "r²SCAN+rVV10": 1.77, "rev-vdW-DF2": 1.81, "optB88-vdW": 1.59, "HSE06-D3(BJ)": 1.81}, {"member": "SiMe₂(NMe₂)₂ [bis(dimethylamino)dimethylsilane]", "note": "Ru(tmm)(CO)₃ → Ru(tmm)(CO)₂* + CO.", "r²SCAN+rVV10": 0.91, "rev-vdW-DF2": 1.37, "optB88-vdW": 1.05, "HSE06-D3(BJ)": 1.33}, {"member": "aniline", "note": "O–H* + Ru(tmm)(CO)₃ → O–Ru(CO)₃(tmm·H)*. Its top is a constrained structure, and no saddle.", "rev-vdW-DF2": 3.86, "optB88-vdW": 3.58, "HSE06-D3(BJ)": 3.99}, {"member": "hexyne [3-hexyne]", "note": "Ru(tmm)(CO)₃ → Ru(tmm)(CO)₂* + CO.", "r²SCAN+rVV10": 2.13, "rev-vdW-DF2": 2.42, "optB88-vdW": 1.99, "HSE06-D3(BJ)": 2.31}]}, {"quantity": "the whole precursor's adsorption energy on the layer with one molecule missing, in eV", "methods_and_checks": ["Plane-wave PAW DFT on slabs in the DFT code. Learned potentials proposed the structures, r²SCAN+rVV10 converged them, and any other method is a single point on those. Energies have no zero-point terms. Each member has the fastest of its searched reactions, by transition-state theory at 250 °C and 10 Pa, so the sort can change along the series. A product can fall back until its by-product leaves, or until a further step uses it up, which is assumed to take a second. An H atom that splits off an arriving molecule on a metal is assumed not to return. The layer is one packing in a small periodic cell, on an ideal slab, and a missing molecule repeats in every cell. A real layer has a range of gaps, and boundaries and dirt, and can spread aside to make room. A co-reactant can also change it, as by hydrolysing a silane's remaining ligands. So these numbers don't say whether a real film grows. No barrier in a layer has been checked against a measurement. Forty cases on layers were searched again, from another seed and with twice the effort. In r²SCAN+rVV10, 76 bound states moved by 0.06 eV on average (5% of the binding), and three were lower by 0.2 to 0.9 eV. 126 reactions' tops moved by 0.15 eV (13% of their mean distance from the gas's level): 12 were lower by 0.2 to 1.3 eV, and 14 higher by 0.2 to 1.0. So the fastest rate at 250 °C moved over a hundredfold on 17 of 75 faces. Both searches share their potentials and their rules for sites, and can miss the same path. These are calculated steps on ideal slabs, and no forecast of whether or where a film grows, even where the methods agree. A rule that we built on such steps called 22 of 50 published cases of selective deposition rightly (44%), where always saying “no selectivity” gets 25."], "members": [{"member": "AcOH [acetic acid]", "r²SCAN+rVV10": -0.71, "rev-vdW-DF2": -0.56, "optB88-vdW": -0.86, "HSE06-D3(BJ)": -0.71}, {"member": "BuPO₃H₂ [butylphosphonic acid]", "r²SCAN+rVV10": -0.63, "rev-vdW-DF2": -0.54, "optB88-vdW": -0.83, "HSE06-D3(BJ)": -0.61}, {"member": "Hacac [acetylacetone (enol)]", "r²SCAN+rVV10": -0.64, "rev-vdW-DF2": -0.52, "optB88-vdW": -0.8, "HSE06-D3(BJ)": -0.71}, {"member": "SiMe₂(NMe₂)₂ [bis(dimethylamino)dimethylsilane]", "r²SCAN+rVV10": -0.78, "rev-vdW-DF2": -0.57, "optB88-vdW": -0.82, "HSE06-D3(BJ)": -0.78}, {"member": "aniline", "r²SCAN+rVV10": -0.67, "rev-vdW-DF2": -0.48, "optB88-vdW": -0.84, "HSE06-D3(BJ)": -0.67}, {"member": "hexyne [3-hexyne]", "r²SCAN+rVV10": -0.83, "rev-vdW-DF2": -0.66, "optB88-vdW": -1.01, "HSE06-D3(BJ)": -0.9}]}, {"quantity": "the energy of the fastest reaction's top on the layer with one molecule missing, from the reactants, in eV", "methods_and_checks": ["Plane-wave PAW DFT on slabs in the DFT code. Learned potentials proposed the structures, r²SCAN+rVV10 converged them, and any other method is a single point on those. Energies have no zero-point terms. Each member has the fastest of its searched reactions, by transition-state theory at 250 °C and 10 Pa, so the sort can change along the series. A product can fall back until its by-product leaves, or until a further step uses it up, which is assumed to take a second. An H atom that splits off an arriving molecule on a metal is assumed not to return. The layer is one packing in a small periodic cell, on an ideal slab, and a missing molecule repeats in every cell. A real layer has a range of gaps, and boundaries and dirt, and can spread aside to make room. A co-reactant can also change it, as by hydrolysing a silane's remaining ligands. So these numbers don't say whether a real film grows. No barrier in a layer has been checked against a measurement. Forty cases on layers were searched again, from another seed and with twice the effort. In r²SCAN+rVV10, 76 bound states moved by 0.06 eV on average (5% of the binding), and three were lower by 0.2 to 0.9 eV. 126 reactions' tops moved by 0.15 eV (13% of their mean distance from the gas's level): 12 were lower by 0.2 to 1.3 eV, and 14 higher by 0.2 to 1.0. So the fastest rate at 250 °C moved over a hundredfold on 17 of 75 faces. Both searches share their potentials and their rules for sites, and can miss the same path. These are calculated steps on ideal slabs, and no forecast of whether or where a film grows, even where the methods agree. A rule that we built on such steps called 22 of 50 published cases of selective deposition rightly (44%), where always saying “no selectivity” gets 25."], "members": [{"member": "AcOH [acetic acid]", "note": "[C₂H₃O₂]* + Ru(tmm)(CO)₃ → [C₂H₃O₂]Ru(tmm)(CO)₂* + CO, where the inhibitor's group is in square brackets.", "r²SCAN+rVV10": 1.34, "rev-vdW-DF2": 1.53, "optB88-vdW": 1.24, "HSE06-D3(BJ)": 1.48}, {"member": "BuPO₃H₂ [butylphosphonic acid]", "note": "Ru(tmm)(CO)₃ → Ru(tmm)(CO)₂* + CO. Its top is a constrained structure, and no saddle. Somewhere on its path other bonds changed too, or an inhibitor was pushed up.", "rev-vdW-DF2": 3.59, "optB88-vdW": 3.21, "HSE06-D3(BJ)": 3.64}, {"member": "Hacac [acetylacetone (enol)]", "note": "Ru(tmm)(CO)₃ → Ru(tmm)(CO)₂* + CO. Its top is a constrained structure, and no saddle.", "r²SCAN+rVV10": 0.83, "rev-vdW-DF2": 1.34, "optB88-vdW": 0.93, "HSE06-D3(BJ)": 1.47}, {"member": "SiMe₂(NMe₂)₂ [bis(dimethylamino)dimethylsilane]", "note": "Ru(tmm)(CO)₃ → Ru(tmm)(CO)₂* + CO.", "r²SCAN+rVV10": 0.46, "rev-vdW-DF2": 0.75, "optB88-vdW": 0.46, "HSE06-D3(BJ)": 0.77}, {"member": "aniline", "note": "Ru(tmm)(CO)₃ → Ru(tmm)(CO)₂* + CO. Its top is a constrained structure, and no saddle. Somewhere on its path other bonds changed too, or an inhibitor was pushed up.", "r²SCAN+rVV10": 1.03, "rev-vdW-DF2": 1.42, "optB88-vdW": 1.1, "HSE06-D3(BJ)": 1.7}, {"member": "hexyne [3-hexyne]", "note": "Ru(tmm)(CO)₃ → Ru(tmm)(CO)₂* + CO. Somewhere on its path other bonds changed too, or an inhibitor was pushed up.", "r²SCAN+rVV10": 0.87, "rev-vdW-DF2": 1.31, "optB88-vdW": 0.97, "HSE06-D3(BJ)": 1.36}]}]}